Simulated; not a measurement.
{"formula": "Fr2AlF6", "space_group": "Fm-3m", "property": "Bader charges", "method": {"name": "r²SCAN, with Bader's analysis of the density", "program": "our DFT code", "known_error": "In our tests on over 100 crystals, our DFT code's and VASP's mean charges of an element differed by 0.01 e in the median, and by about 0.3 e at most, in perchlorates, where our DFT code's match a calculation with all the electrons."}, "notes": ["A Bader charge is not an oxidation state: in a salt it's usually smaller, and in an alloy it also counts how the atoms share the space.", "Our own script averages the atoms' charges, and gives any maximum of the density on a bond between two like atoms of a non-metal or metalloid to those atoms.", "The values leave out spin–orbit coupling.", "The remaining notes are on the crystal's structure and ground state.", "Nearly all the compounds of Fr from which the hull is built are copies of like elements' compounds, so a missing competing phase is likelier than usual.", "By the formula's charges, its anions' p bands have holes, which r²SCAN tends to spread too far. A real crystal would probably trap those, on single anions or between two, and so have a wider gap.", "With spin–orbit coupling a gap in r²SCAN is usually too narrow, so it needn't be nearer the real one than the gap without.", "r²SCAN can choose the wrong magnetic order, or give one to a crystal that really has none."], "caution": "The crystal's structure or ground state is in some doubt; see the notes after the results.", "structure": {"cell": {"a": 9.153}, "sites": [["Fr", "8c", 0.25, 0.25, 0.25], ["Al", "4a", 0, 0, 0], ["F", "24e", 0.1965, 0, 0]], "relaxed_in": "r²SCAN", "starting_structure": "a guess, made by putting other elements into another crystal's structure, with its cell estimated from like compounds, by learned potentials and a fit to DFT's volumes"}, "values": {"mean_charges_e": {"Fr": 0.96, "Al": 2.63, "F": -0.76}, "mean_basin_volumes_Å3": {"Fr": 39.7, "Al": 3.0, "F": 16.1}}, "ground_state": {"method": "r²SCAN", "program": "our DFT code", "energy_above_hull_meV_per_atom": 40, "magnetic_order": "antiferromagnetic"}, "notes_on_the_results": {"notes": ["The basins leave out 7% of the cell, where the density is under 0.001 electrons per bohr³.", "The remaining notes are on the crystal's structure and ground state.", "In its magnetic order, a distortion strains the crystal by up to 0.2%, which is averaged out in the structure that is given."]}, "run_times": {"this_property": ["Our DFT code, r²SCAN single point with Bader charges (18 atoms, 108 k-points, spin-polarised): 2.2 min on 4 vCPUs (Intel Xeon)."]}}